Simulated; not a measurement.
{"series": "Pairs of Si on a site of Ga with a defect on a site of Ga in wurtzite GaN, at the charge +1", "what_changes": "the partner", "about": "These values are gathered from the members' own records, and the series may have further members that aren't given here. A pair of members is compared in the methods that have both. The methods disagree on it if two put it in opposite orders, each by more than any stated margin, and it's otherwise too close to tell if one is within that margin. Signs are counted likewise. A percentage is null where the mean size is within the margin. Agreement between methods doesn't show that they're right.", "quantities": [{"quantity": "the relaxation volume with the Fermi level tied to the conduction band's edge, in Å³", "methods_and_checks": ["Plane-wave PAW DFT, from supercells' stresses, with each method on its own lattice. Against measurements, and as a share of their mean size, HSE06 missed the volumes of 12 dopants in Si, Ge, GaAs and diamond by 20% on average, the pressure shifts of 16 levels in Si, Ge, GaAs and InP by 19%, and the traceless dipoles of 6 defects in Si and diamond by 26%, with every clear sign right. Most of those levels' shifts are largely the band's own. No other host was checked, and so no oxide or nitride."], "members": [{"member": "Ca on a site of Ga", "HSE06": 11.9, "DD-r²SCAN": 11.9, "HSEsol": 11.5}, {"member": "Cd on a site of Ga", "HSE06": 9.4, "DD-r²SCAN": 9.5, "HSEsol": 8.9}, {"member": "Fe on a site of Ga", "HSE06": 2.0, "DD-r²SCAN": 2.2, "r²SCAN": 1.8}, {"member": "Li on a site of Ga", "HSE06": 4.2, "DD-r²SCAN": 4.3, "r²SCAN": 1.8}, {"member": "Mn on a site of Ga", "HSE06": 2.4, "DD-r²SCAN": 2.7, "r²SCAN": 2.2}], "agreement": {"margin": 0.7, "all methods": {"on_each_member's_sign": {"agree": 5, "disagree": 0}, "on_each_pair's_order": {"agree": 7, "disagree": 0, "too_close_to_tell": 3}}, "DD-r²SCAN against HSE06": {"on_each_member's_sign": {"agree": 5, "disagree": 0}, "on_each_pair's_order": {"agree": 9, "disagree": 0, "too_close_to_tell": 1}, "mean_difference": 0.14, "mean_absolute_difference_as_percent_of_the_mean_size": 2.3, "mean_absolute_difference_in_changes_between_members_as_percent_of_their_mean_size": 2.6}, "r²SCAN against HSE06": {"on_each_member's_sign": {"agree": 3, "disagree": 0}, "on_each_pair's_order": {"agree": 0, "disagree": 0, "too_close_to_tell": 3}, "mean_difference": -0.933, "mean_absolute_difference_as_percent_of_the_mean_size": 32.6, "mean_absolute_difference_in_changes_between_members_as_percent_of_their_mean_size": 100.0}, "HSEsol against HSE06": {"on_each_member's_sign": {"agree": 2, "disagree": 0}, "on_each_pair's_order": {"agree": 1, "disagree": 0}, "mean_difference": -0.45, "mean_absolute_difference_as_percent_of_the_mean_size": 4.2, "mean_absolute_difference_in_changes_between_members_as_percent_of_their_mean_size": 4.0}}}]}